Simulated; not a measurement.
{"subject": "Segregation of Zr to the Σ9 (114)[1-10] symmetric tilt boundary of Mo (bcc)", "series": ["Guests at the Σ9 (114)[1-10] symmetric tilt boundary of Mo (bcc), in which the guest changes", "Zr at the grain boundaries of Mo (bcc), in which the boundary changes", "Zr at the Σ9 (114)[1-10] symmetric tilt boundary of bcc metals, in which the host changes"], "method": "Plane-wave PAW r²SCAN, at a cutoff of 450 eV, with no spin–orbit coupling, zero-point energy or entropy. The periodic cell has 144 sites and one guest for every 0.84 nm² of the boundary, 8.9 Å from its images. Its size is fixed, and its second boundary, whose atoms are held, is 13.6 Å away. The learned potential PET-MAD proposed forms at the boundary from 25 starts. r²SCAN relaxed 7 of those forms, mostly the likeliest to be lowest. The perfect crystal, in a cell of 128 sites, was searched likewise. The starts had the guest both on sites and in holes, and an atom that it replaces goes to the perfect crystal. A guest beside a vacancy wasn't tried, and a large one may lie lower there. Relaxations ran to 0.015 eV/Å, looser than the program's default, on 5 k-points with a Gaussian smearing of 0.25 eV. Each energy is a single point on 24 k-points, at a smearing of 0.15 eV, with a search for lower electronic states, extrapolated to no smearing. In those the program solves a few k-points and interpolates to the rest, which isn't its default, and the search's trials take a coarser mesh. The other cells' meshes are about as dense. The other methods are such single points on r²SCAN's lowest structures, scaled to their own volume of Mo: PBEsol (300 eV, lengths × 0.9932) and RPBE (300 eV, lengths × 1.008). Neighbours are an element's atoms up to 1.25 times as far as its nearest. A segregation energy is a form's energy less that of the guest's lowest form in the perfect crystal, so a negative one means that the boundary binds it. Whether the guest would dissolve or precipitate isn't tested.", "known_errors": "In our tests on 14 cases in metals, twice the area moved the lowest segregation energy by 0.04 eV on average (6% of the mean size, and at most 0.20 eV), and the change in the work of separation by 0.05 eV on average (5% of the mean size, and at most 0.39 eV). Harder searches on other potentials found a form over 0.05 eV lower, in the bulk or at the boundary, in none of 40 random cases, and on the faces in 1 of 40.", "lab_check": "This sort missed its lab check, of segregation energies in metals. Differences between guests' enthalpies in one metal were off by 0.43 eV, or 139% of their measured size. The median of three of our higher-energy boundaries stood for a polycrystal. Ours is the lowest site's energy at 0 K, while a measurement is made hot, and averages over many sites.", "clean_boundary": {"method": "r²SCAN", "crystal": "bcc", "sigma": 9, "disorientation_deg": 38.94, "energy_J_m2": 2.092, "excess_volume_A": 0.28, "work_of_separation_J_m2": 4.62, "roomiest_hole_radius_A": 2.16, "roomiest_hole_radius_in_the_bulk_A": 1.76, "repeat_in_coincidence_cells": 1, "found_by": "A search of 4,079 trials on interatomic potentials, ranked by the learned PET-MAD, varied the grains' slide, the boundary's number of atoms and its repeat, at the crystal's composition. r²SCAN relaxed the lowest candidates, and this is the lowest of those that ended soundly, or the simplest that ties with it."}, "in_the_perfect_crystal": [{"form": "in place of Mo", "r²SCAN": {"site_without_the_guest": {"neighbours": "14 Mo at a mean 2.91 Å", "Voronoi_volume_A3": 15.6}, "guest_to_neighbours_A": {"Mo": [2.78, 2.78, 2.78, 2.78, 2.78, 2.78, 2.78, 2.78, 3.17, 3.17, 3.17, 3.17, 3.17, 3.17]}, "guest_Voronoi_volume_A3": 16.4, "largest_move_of_the_host_A": 0.05, "guest_Bader_charge_e": 1.2, "guest_Hirshfeld_moment_muB": 0.0}, "PBEsol": {"guest_Hirshfeld_moment_muB": 0.0}, "RPBE": {"guest_Hirshfeld_moment_muB": 0.0}}], "at_the_boundary": [{"form": "in place of Mo, 0.3 Å from the plane (the roomiest site)", "such_places_per_nm2": 4.75, "r²SCAN": {"site_without_the_guest": {"neighbours": "12 Mo at a mean 3.05 Å", "Voronoi_volume_A3": 19.3}, "guest_to_neighbours_A": {"Mo": [2.8, 2.99, 3.06, 3.07, 3.07, 3.1, 3.1, 3.11, 3.11, 3.15, 3.18, 3.32, 3.33, 3.35, 3.36]}, "guest_Voronoi_volume_A3": 20.2, "largest_move_of_the_host_A": 0.17, "guest_Bader_charge_e": 1.45, "guest_Hirshfeld_moment_muB": 0.0, "segregation_energy_eV": -1.52}, "PBEsol": {"guest_Hirshfeld_moment_muB": 0.0}, "RPBE": {"guest_Hirshfeld_moment_muB": 0.0}}, {"form": "on a site of Mo, whose atom it has pushed into a hole, 0.3 Å from the plane", "such_places_per_nm2": 4.75, "r²SCAN": {"site_without_the_guest": {"neighbours": "12 Mo at a mean 3.05 Å", "Voronoi_volume_A3": 19.3}, "guest_to_neighbours_A": {"Mo": [2.85, 3.09, 3.1, 3.13, 3.13, 3.14, 3.14, 3.14, 3.15, 3.22, 3.23, 3.25, 3.25, 3.36, 3.36, 3.38, 3.38]}, "guest_Voronoi_volume_A3": 20.5, "largest_move_of_the_host_but_for_the_pushed_atom_A": 1.22, "guest_Bader_charge_e": 1.51, "guest_Hirshfeld_moment_muB": 0.0, "segregation_energy_eV": -0.27}}, {"form": "in place of Mo, 2.1 Å from the plane", "such_places_per_nm2": 4.75, "r²SCAN": {"site_without_the_guest": {"neighbours": "13 Mo at a mean 2.90 Å", "Voronoi_volume_A3": 16.2}, "guest_to_neighbours_A": {"Mo": [2.63, 2.69, 2.87, 2.89, 2.89, 2.93, 3.11, 3.11, 3.14, 3.14, 3.2, 3.2]}, "guest_Voronoi_volume_A3": 18.4, "largest_move_of_the_host_A": 0.46, "guest_Bader_charge_e": 1.22, "guest_Hirshfeld_moment_muB": 0.0, "segregation_energy_eV": -0.21}}, {"form": "in place of Mo, 1.9 Å from the plane", "such_places_per_nm2": 4.75, "r²SCAN": {"site_without_the_guest": {"neighbours": "9 Mo at a mean 2.82 Å", "Voronoi_volume_A3": 16.7}, "guest_to_neighbours_A": {"Mo": [2.58, 2.71, 2.85, 2.89, 2.89, 2.94, 3.12, 3.12, 3.13, 3.13, 3.22, 3.23]}, "guest_Voronoi_volume_A3": 18.4, "largest_move_of_the_host_A": 0.23, "guest_Bader_charge_e": 1.2, "guest_Hirshfeld_moment_muB": 0.0, "segregation_energy_eV": -0.15}}, {"form": "in place of Mo, 2.6 Å from the plane", "such_places_per_nm2": 4.75, "r²SCAN": {"site_without_the_guest": {"neighbours": "14 Mo at a mean 2.93 Å", "Voronoi_volume_A3": 16.1}, "guest_to_neighbours_A": {"Mo": [2.73, 2.73, 2.77, 2.83, 2.83, 2.86, 2.86, 2.94, 3.08, 3.08, 3.21, 3.21, 3.22, 3.3]}, "guest_Voronoi_volume_A3": 17.2, "largest_move_of_the_host_A": 0.12, "guest_Bader_charge_e": 1.25, "guest_Hirshfeld_moment_muB": 0.0, "segregation_energy_eV": -0.08}}, {"form": "in place of Mo, 2.9 Å from the plane", "such_places_per_nm2": 4.75, "r²SCAN": {"site_without_the_guest": {"neighbours": "14 Mo at a mean 2.91 Å", "Voronoi_volume_A3": 15.7}, "guest_to_neighbours_A": {"Mo": [2.73, 2.73, 2.76, 2.83, 2.83, 2.87, 2.87, 2.94, 3.08, 3.08, 3.21, 3.22, 3.22, 3.33]}, "guest_Voronoi_volume_A3": 17.2, "largest_move_of_the_host_A": 0.52, "guest_Bader_charge_e": 1.25, "guest_Hirshfeld_moment_muB": 0.0, "segregation_energy_eV": -0.05}}, {"form": "in place of Mo, on the plane (the tightest site)", "such_places_per_nm2": 4.75, "r²SCAN": {"site_without_the_guest": {"neighbours": "11 Mo at a mean 2.78 Å", "Voronoi_volume_A3": 15.1}, "guest_to_neighbours_A": {"Mo": [2.61, 2.65, 2.75, 2.75, 2.76, 2.76, 2.87, 3.03, 3.04, 3.06, 3.07]}, "guest_Voronoi_volume_A3": 16.6, "largest_move_of_the_host_A": 0.16, "guest_Bader_charge_e": 0.91, "guest_Hirshfeld_moment_muB": 0.0, "segregation_energy_eV": 0.81}}], "lowest_form": {"segregation_energy_eV": {"r²SCAN": -1.52, "PBEsol": -1.42, "RPBE": -1.4}, "agreement": "The methods agree on the sign. In r²SCAN, PBEsol and RPBE the boundary binds the guest. They span 0.12 eV, or 8% of the largest."}, "cohesion": {"method": "The cell is parted at the weakest cut that was found for the clean boundary (others may be as weak) by 13 Å of vacuum, with a dipole correction, and relaxed. The change in the work of separation is the guest's energy on the faces less that in its lowest form at the boundary (Rice and Wang's measure), so a positive one strengthens it and a negative one embrittles it. This is ideal brittle parting, with no plasticity, and it matters only as far as the guest gathers there. r²SCAN relaxed 3 of the potential's forms on the faces.", "lab_check": "This sort passed its lab check, of the sign of a guest's effect on cohesion in metals. Most of those measurements are loose, and the size of the change is unchecked.", "with_the_guest_in_its_lowest_form_on_or_just_under_either_face": {"form": "in place of Mo, 0.3 Å beneath the outermost plane of a face", "r²SCAN": {"site_without_the_guest": {"neighbours": "8 Mo at a mean 2.81 Å"}, "guest_off_that_site_A": 0.37, "guest_to_neighbours_A": {"Mo": [2.85, 2.88, 2.88, 2.9, 2.91, 3.2, 3.2, 3.21, 3.21, 3.35]}, "largest_move_of_the_host_A": 0.35, "guest_Bader_charge_e": 1.16, "guest_Hirshfeld_moment_muB": 0.0, "change_in_work_function_eV": -0.05, "segregation_energy_eV": -1.2}, "PBEsol": {"guest_Hirshfeld_moment_muB": 0.0}, "RPBE": {"guest_Hirshfeld_moment_muB": 0.0}, "change_in_work_of_separation_eV_per_guest": {"r²SCAN": 0.32, "PBEsol": 0.25, "RPBE": 0.34}, "at_this_coverage": {"r²SCAN": {"J_m2": 0.06, "percent_of_the_clean_work": 1.3}}, "agreement": "The methods agree on the sign. In r²SCAN, PBEsol and RPBE it raises the work of separation of the boundary. They span 0.09 eV, or 26% of the largest."}, "with_the_guest_left_where_that_cut_finds_it": "the same form"}, "structure": {"about": "The lowest form at the boundary, relaxed in r²SCAN, in Å, from the guest outwards. The boundary is normal to z.", "cell": [[8.912, 0.0, 0.0], [0.0, 9.452, 0.0], [0.0, 0.0, 27.294]], "atoms": "Zr 0.00 0.00 0.00; Mo 0.00 -2.80 -0.03; Mo 0.00 2.65 1.38; Mo 0.00 2.74 -1.37; Mo 2.27 0.47 2.02; Mo -2.27 0.47 2.02; Mo -2.26 0.54 -2.04; Mo 2.27 0.54 -2.04; Mo -2.25 2.14 -0.01; Mo 2.25 2.14 -0.01; Mo 0.00 -1.50 -2.77; Mo 0.00 -1.58 2.75; Mo -2.22 -2.05 -1.38; Mo 2.22 -2.05 -1.38; Mo 2.22 -2.12 1.36; Mo -2.22 -2.12 1.36; Mo 0.00 1.01 3.46; Mo 0.00 1.11 -3.45; Mo 4.45 -0.01 0.12; Mo 0.00 -4.21 -2.10; Mo 2.23 3.14 2.78; Mo -2.24 3.14 2.78; Mo 0.00 -4.29 2.04; Mo -2.23 3.24 -2.77; Mo 2.23 3.23 -2.77; Mo -2.23 -0.95 -4.26; Mo 2.23 -0.95 -4.26; Mo 2.23 -1.05 4.26; Mo -2.23 -1.05 4.26; Mo -4.45 -2.64 -0.03; Mo 2.27 -4.72 0.24; Mo -2.27 -4.72 0.24; Mo 4.46 2.64 1.38; Mo -4.45 2.74 -1.38; Mo -4.45 -1.50 -2.77; Mo 4.45 -1.59 2.76; Mo -2.23 -3.62 -3.49; Mo 2.23 -3.62 -3.49; Mo 2.23 -3.71 3.47; Mo -2.23 -3.71 3.47; Mo 0.00 3.67 4.27; Mo 2.22 1.55 4.97; Mo -2.22 1.55 4.97; Mo -2.23 1.65 -4.98; Mo 2.23 1.65 -4.98; Mo 0.00 3.77 -4.27; Mo 4.45 1.01 3.46; Mo 0.00 -0.55 5.72; Mo 0.00 -0.45 -5.73; Mo -4.46 1.11 -3.46; Mo 0.00 -3.07 -4.98; Mo 0.00 -3.17 4.95; Mo -4.46 -4.18 -2.06; Mo 4.45 -4.27 2.01; Mo 0.00 2.06 6.43; Mo 0.00 2.16 -6.44; Mo 4.46 3.67 4.27; Mo -4.46 3.77 -4.27; Mo -4.46 -0.55 5.72; Mo 4.46 -0.45 -5.73; Mo -2.23 -2.56 -6.44; Mo 2.23 -2.56 -6.44; Mo 2.23 -2.66 6.43; Mo -2.23 -2.66 6.43; Mo 4.46 -3.07 -4.99; Mo 4.46 -3.17 4.96; Mo -2.23 4.18 5.73; Mo 2.23 4.18 5.73; Mo -2.23 4.28 -5.73; Mo 2.23 4.28 -5.73; Mo -2.23 -0.02 7.23; Mo -2.23 0.08 -7.23; Mo 2.23 0.08 -7.23; Mo 2.23 -0.02 7.23; Mo 4.46 2.06 6.43; Mo -4.46 2.16 -6.44; Mo 0.00 -2.03 -7.94; Mo 0.00 -2.13 7.93; Mo 0.00 -4.64 -7.24; Mo 0.00 4.71 7.23; Mo 2.23 2.60 7.94; Mo -2.23 2.60 7.94; Mo -2.23 2.70 -7.94; Mo 2.23 2.70 -7.94; Mo 0.00 0.49 8.68; Mo 0.00 0.60 -8.71; Mo -4.45 -2.03 -7.94; Mo -4.46 -2.13 7.93; Mo -4.46 -4.64 -7.23; Mo -4.46 4.71 7.23; Mo -4.46 0.49 8.68; Mo -2.23 -1.52 -9.41; Mo 2.23 -1.52 -9.41; Mo -4.46 0.60 -8.71; Mo -2.23 -1.63 9.40; Mo 2.23 -1.63 9.40; Mo -2.23 -4.12 -8.71; Mo 2.23 -4.12 -8.71; Mo 0.00 3.10 9.40; Mo -2.23 -4.23 8.69; Mo 2.23 -4.23 8.69; Mo 0.00 3.20 -9.41; Mo -2.23 1.03 10.19; Mo 2.23 1.03 10.19; Mo -2.23 1.14 -10.20; Mo 2.23 1.14 -10.20; Mo 0.00 -3.59 -10.20; Mo 0.00 -3.69 10.19; Mo 4.46 3.10 9.40; Mo -4.46 3.20 -9.41; Mo 0.00 -0.99 -10.89; Mo 0.00 -1.09 10.90; Mo -4.45 -3.59 -10.20; Mo -2.23 3.63 10.90; Mo 2.23 3.63 10.90; Mo 0.00 1.61 11.60; Mo -4.46 -3.69 10.19; Mo -2.23 3.74 -10.89; Mo 2.23 3.74 -10.89; Mo 0.00 1.70 -11.67; Mo -4.45 -0.99 -10.89; Mo -4.46 -1.09 10.90; Mo 2.23 -3.12 11.60; Mo -2.23 -3.12 11.60; Mo 2.23 -3.03 -11.66; Mo -2.23 -3.03 -11.66; Mo 2.23 -0.46 -12.29; Mo -2.23 -0.46 -12.29; Mo 2.23 -0.57 12.28; Mo -2.23 -0.57 12.28; Mo 4.46 1.61 11.60; Mo -4.46 1.70 -11.67; Mo 0.00 4.15 12.28; Mo 0.00 4.27 -12.29; Mo 0.00 0.05 13.62; Mo 0.00 -2.58 -13.45; Mo 4.46 4.15 12.28; Mo 4.46 4.27 -12.29; Mo 2.23 2.15 -13.45; Mo -2.23 2.15 -13.45; Mo 4.46 0.05 13.62; Mo 4.46 -2.58 -13.45; Mo 2.23 -4.68 13.62; Mo -2.23 -4.68 13.62"}, "run_times": ["relaxations with the learned potential PET-MAD, which propose the guest's sites, 3 runs (128 to 144 atoms): 69 to 118 s each on 16 vCPUs (AMD EPYC, Intel Xeon).", "r²SCAN relaxation, 16 runs (128 to 145 atoms): 177 to 2,522 s each on 8 vCPUs (AMD EPYC, Intel Xeon).", "r²SCAN single point, with a search for lower electronic states, in the DFT code, 2 runs (128 atoms): 340 to 463 s each on 16 vCPUs (AMD EPYC).", "PBEsol stresses of the perfect crystal, for its lattice, in the DFT code (1 atoms): 5 s on 16 vCPUs (AMD EPYC).", "PBEsol single point, with a search for lower electronic states, in the DFT code, 3 runs (128 to 144 atoms): 144 to 545 s each on 16 vCPUs (AMD EPYC).", "RPBE stresses of the perfect crystal, for its lattice, in the DFT code (1 atoms): 4 s on 16 vCPUs (AMD EPYC).", "RPBE single point, with a search for lower electronic states, in the DFT code, 3 runs (128 to 144 atoms): 100 to 686 s each on 16 vCPUs (AMD EPYC, Intel Xeon).", "r²SCAN single point, with a search for lower electronic states, in the DFT code (144 atoms): 48 s on one H200.", "r²SCAN single point, with a search for lower electronic states, in the DFT code, 10 runs (144 to 145 atoms): 51 to 185 s each on one H100.", "PBEsol single point, with a search for lower electronic states, in the DFT code, 3 runs (144 atoms): 27 to 32 s each on one H100.", "RPBE single point, with a search for lower electronic states, in the DFT code, 2 runs (144 atoms): 26 to 37 s each on one H100.", "RPBE single point, with a search for lower electronic states, in the DFT code (144 atoms): 27 s on one H200.", "r²SCAN relaxation (144 atoms): 19 s on one H200.", "r²SCAN relaxation, 4 runs (144 to 145 atoms): 21 to 25 s each on one H100."]}